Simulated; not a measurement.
{"series": "Adsorption of CO2 on monoclinic ZrO₂(-111)", "what_changes": "how the surface is ended", "about": "These values are gathered from the members' own records, and the series may have further members that aren't given here. A pair of members is compared in the methods that have both. The methods disagree on it if two put it in opposite orders, each by more than any stated margin, and it's otherwise too close to tell if one is within that margin. Signs are counted likewise. A percentage is null where the mean size is within the margin. Agreement between methods doesn't show that they're right.", "quantities": [{"quantity": "adsorption energy, in eV", "methods_and_checks": ["Plane-wave PAW DFT, with one adsorbate in a periodic slab's cell. A learned potential proposed the poses, r²SCAN+rVV10 relaxed the best, and the other functionals took its lowest structure, which they relaxed again on metals and left as it was elsewhere, so another form may be lower in them. Each value is for the lowest structure found in which the adsorbate stays whole, counted from the clean slab and the free adsorbate, and is negative for binding. A member that reacted in every start, or in effect in its lowest structure, is missing. Reactions weren't searched for and no barrier was calculated, so a member with no remark on a lower product may be only metastable too. Members can also differ in their cell, as each one's coverage shows, and unlike surfaces in their slab's thickness and in how fully they're ended."], "members": [{"member": "bare monoclinic ZrO₂(-111)", "note": "0.8 per nm²; O bonded to the surface's Zr at 2.22 Å", "r²SCAN+rVV10": -1.39, "rev-vdW-DF2": -1.07, "RPBE-D3": -0.51, "HSE06-D3": -1.4, "ωB97M-V": -1.47}, {"member": "fluorinated monoclinic ZrO₂(-111), with 18.0 F per nm²", "note": "0.8 per nm²; O bonded to the surface's Zr at 2.66 Å; counted from a metastable form of the clean slab; its class is unchecked against measurements", "r²SCAN+rVV10": -0.38, "rev-vdW-DF2": -0.23, "RPBE-D3": -0.05, "HSE06-D3": -0.32, "ωB97M-V": -0.4}, {"member": "hydroxylated monoclinic ZrO₂(-111), with 4.5 bridging OH per nm²", "note": "0.8 per nm²; O bonded to the surface's Zr at 2.28 Å, with 1 Zr–O bond of the slab opened; its class is unchecked against measurements", "r²SCAN+rVV10": -1.16, "rev-vdW-DF2": -0.86, "RPBE-D3": -0.39, "HSE06-D3": -1.32, "ωB97M-V": -1.2}], "agreement": {"margin": 0.05, "all methods": {"on_each_member's_sign": {"agree": 2, "disagree": 0, "too_close_to_tell": 1}, "on_each_pair's_order": {"agree": 3, "disagree": 0}}, "rev-vdW-DF2 against r²SCAN+rVV10": {"on_each_member's_sign": {"agree": 3, "disagree": 0}, "on_each_pair's_order": {"agree": 3, "disagree": 0}, "mean_difference": 0.257, "mean_absolute_difference_as_percent_of_the_mean_size": 26.3, "mean_absolute_difference_in_changes_between_members_as_percent_of_their_mean_size": 16.8}, "RPBE-D3 against r²SCAN+rVV10": {"on_each_member's_sign": {"agree": 2, "disagree": 0, "too_close_to_tell": 1}, "on_each_pair's_order": {"agree": 3, "disagree": 0}, "mean_difference": 0.66, "mean_absolute_difference_as_percent_of_the_mean_size": 67.6, "mean_absolute_difference_in_changes_between_members_as_percent_of_their_mean_size": 54.5}, "HSE06-D3 against r²SCAN+rVV10": {"on_each_member's_sign": {"agree": 3, "disagree": 0}, "on_each_pair's_order": {"agree": 3, "disagree": 0}, "mean_difference": -0.0367, "mean_absolute_difference_as_percent_of_the_mean_size": 7.8, "mean_absolute_difference_in_changes_between_members_as_percent_of_their_mean_size": 21.8}, "ωB97M-V against r²SCAN+rVV10": {"on_each_member's_sign": {"agree": 3, "disagree": 0}, "on_each_pair's_order": {"agree": 3, "disagree": 0}, "mean_difference": -0.0467, "mean_absolute_difference_as_percent_of_the_mean_size": 4.8, "mean_absolute_difference_in_changes_between_members_as_percent_of_their_mean_size": 5.9}}}]}